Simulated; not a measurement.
{"formula": "SnNb3(PO4)6", "space_group": "R3", "property": "orbital make-up of the electronic states", "method": {"name": "r²SCAN, with Löwdin's projections of the states", "program": "our DFT code", "known_error": "In our tests on 61 crystals, our DFT code and VASP agreed within 0.05 eV on a centre and 1 point on a share nine times in ten, but another choice of orbitals often changes a share by 10 to 60% of itself, and typically moves a centre by 0.1 eV, or by 0.3 for an early metal's d and 0.7 for a metal's p."}, "notes": ["Our DFT code projects the states on free atoms' orbitals, made orthogonal by Löwdin's method, and our own script averages over energy, so counts and shares are approximate.", "A shell's centre is the mean energy of the middle 80% of its filled states, over all its element's atoms, and its marks are the means around their 10% and 90% points. Its count includes its share of the bonds, so a formally empty shell has one too.", "Energies are from the valence-band top, and states are counted down to −12 eV, or −17 for Sn 5s. A shell may have gaps between its marks, so its centre is a mean and needn't be a level. Weight in a distant band can pull a mark far out, and the centre too.", "The shares of the highest filled and the lowest empty state are means over any states that are degenerate with them. Those within 0.3 eV can differ, since a flatter band nearby can outweigh that state.", "The rest of the states lies in shells that aren't named, such as most elements' outer s, or in no orbital, as between the atoms. Most metals' empty p shells aren't projected on, so their neighbours' counts and shares take in part of that weight.", "These states are calculated without spin–orbit coupling, which would split Sn 5p.", "The remaining notes are on the crystal's structure and ground state.", "r²SCAN can choose the wrong magnetic order, or give one to a crystal that really has none."], "caution": "Some of these results are doubtful; see the notes after them.", "values": {"filled_shells": {"Sn 5s": {"electrons_per_atom": 0.6, "centre_eV": -12.03, "lower_mark_eV": -13.0, "upper_mark_eV": -8.3}, "Sn 5p": {"electrons_per_atom": 0.9, "centre_eV": -8.99, "lower_mark_eV": -11.2, "upper_mark_eV": -5.8}, "Nb 4d": {"electrons_per_atom": 2.4, "centre_eV": -7.16, "lower_mark_eV": -10.4, "upper_mark_eV": -2.3}, "P 3p": {"electrons_per_atom": 1.0, "centre_eV": -8.6, "lower_mark_eV": -10.2, "upper_mark_eV": -5.7}, "O 2p": {"electrons_per_atom": 4.8, "centre_eV": -6.21, "lower_mark_eV": -9.7, "upper_mark_eV": -4.0}}, "shares_within_0.3_eV_of_the_valence_band_top_percent": {"Nb 4d": 71, "O 2p": 19, "P 3p": 4, "the rest": 6}, "shares_within_0.3_eV_of_the_conduction_band_bottom_percent": {"Nb 4d": 69, "O 2p": 19, "P 3p": 5, "the rest": 6}, "shares_of_the_highest_filled_state_percent": {"Nb 4d": 72, "O 2p": 20, "P 3p": 3, "the rest": 5}, "shares_of_the_lowest_empty_state_percent": {"Nb 4d": 70, "O 2p": 16, "P 3p": 6, "the rest": 7}, "other_spins_edge_below_the_valence_band_top_eV": 3.59, "other_spins_edge_above_the_conduction_band_bottom_eV": 0.12, "top_and_bottom_have_opposite_spins": false}, "structure": {"cell": {"a": 8.706, "c": 22.192}, "sites": [["Sn", "3a", 0, 0, -0.0005], ["Nb", "3a", 0, 0, 0.216], ["Nb", "3a", 0, 0, 0.4991], ["Nb", "3a", 0, 0, 0.7143], ["P", "9b", 0.0049, 0.2839, 0.1056], ["P", "9b", 0.0022, 0.7153, 0.6076], ["O", "9b", 0.0101, 0.8211, 0.5512], ["O", "9b", 0.0092, 0.819, 0.2651], ["O", "9b", 0.0484, 0.2138, 0.7636], ["O", "9b", 0.0589, 0.2152, 0.0513], ["O", "9b", 0.1546, 0.4757, 0.1162], ["O", "9b", 0.158, 0.4789, 0.8291], ["O", "9b", 0.1637, 0.707, 0.3297], ["O", "9b", 0.1773, 0.7184, 0.6123]], "relaxed_in": "r²SCAN", "starting_structure": "a guess, made by putting other elements into another crystal's structure, and relaxing or resizing it with learned potentials"}, "ground_state": {"method": "r²SCAN", "program": "our DFT code", "energy_above_hull_meV_per_atom": 0, "magnetic_order": "ferromagnetic"}, "notes_on_the_results": {"notes": ["What a shell has below the lowest energy that is counted, as in the 2s bands of N, O and F, is left out, so its count can be short. That limit may run through a band here, so the marks and centres of Sn 5p and P 3p may depend on it.", "The remaining notes are on the crystal's structure and ground state.", "Without a U, the gap in r²SCAN of a compound with moments on an open d shell can be several times too narrow."]}, "run_times": {"this_property": ["Our DFT code, r²SCAN single point with density of states (34 atoms, 4×4×4 k-mesh, 8×8×8 k-mesh for the density of states, spin-polarised): 3.5 min on 16 vCPUs (AMD EPYC)."]}}